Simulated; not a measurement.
{"material": "P-3m1 Mg₃Sb₂(10-11) on P-3m1 CaMg₂Bi₂(0001)", "family": "junctions of semiconductors and insulators", "design": {"substrate": "CaMg2Bi2", "film": "Mg3Sb2", "fit": 1}, "method": "One abrupt interface between two stoichiometric slabs in vacuum, at 0 K, with the film strained to the substrate. Indices are on the axes of each space group's standard setting. Each crystal was relaxed beforehand in r²SCAN+rVV10 in VASP. The learned potential PET-MAD ranked its faces and endings, and with D3 chose the arrangement, and but for magnetic metals and some other magnets set the film's thinning and inner displacements and each slab's far face, which DFT holds as they are. r²SCAN+rVV10 in our DFT code (PAW, 480 eV, dipole correction) relaxed up to 6 Å on each side of the interface, and the same atoms of each slab alone, for up to three pairs of endings. The values are those of the pair with the highest work of separation less the cost of its two cuts, which is the potential's less what the bare slabs gain in DFT. Band edges are those of the unstrained bulk crystals in HSE06, plus any spin–orbit shift, lined up by the atoms' potentials in each slab's middle, and followed to the interface along any field there. The spin–orbit shifts of CaMg₂Bi₂ and Mg₃Sb₂ are HSE06's own, on that build. They're how far the whole zone's edges move, against the mean potential, when the coupling is turned on.", "check_against_measurements": {"summary": "The valence offsets were compared with published measurements on 103 pairs, whatever face was measured, and the conduction offsets on 40, many of them derived from measured gaps. They were 0.91 and 0.93 eV off (root mean square). Half of the valence offsets were within 0.38 eV, but 19 missed by over 1 eV, and the worst by 3.9 eV. Sorted afterwards, those with a face that is said to be made neutral by a partly filled plane, or with a warning of a field, did no better than predicting no change, and those with a gap of over 6 eV were about 1.2 eV off. The work and the dipole are unchecked. About a fifth of the library was added after this comparison: most of its magnets, ordered alloys and semimetals, every crystal of over 24 atoms, and those with Pr, Nd or a noble gas.", "properties": {"valence offset": {"bar": "missed, with a mean error in a change of 0.92 eV, against a bar of 0.35 and 1.76 for predicting no change", "least_change_taken_as_resolved": "0.95 eV"}, "conduction offset": {"bar": "missed, with a mean error in a change of 0.70 eV, against a bar of 0.35 and 1.42 for predicting no change", "least_change_taken_as_resolved": "0.95 eV"}}}, "warnings": ["Nothing tests how far the two crystals would react in time, or whether this interface could be grown. Other faces, endings or oxygen contents can give very different values."], "caution": "Some of these results are doubtful; see the notes after them.", "substrate": {"formula": "CaMg2Bi2", "space_group": "P-3m1", "lattice_lengths_A": [4.734, 4.734, 7.651], "face": "(0001)", "cells_in_the_ending": 1, "outer_planes_before_relaxing": "Mg, Bi at 1.0 Å, Ca at 2.8 Å", "on_the_relaxed_bare_face": "each element's outermost atom lies at a depth of 0.0 Å for Mg, 0.6 Å for Bi and 2.6 Å for Ca", "hse06_gap_eV": 0.5, "r2scan_rvv10_gap_without_spin_orbit_coupling_eV": 1.05, "spin_orbit_coupling_included": true, "bare_ionisation_energy_eV": 3.22, "bare_electron_affinity_eV": 2.72}, "film": {"formula": "Mg3Sb2", "space_group": "P-3m1", "lattice_lengths_A": [4.559, 4.559, 7.203], "face": "(10-11)", "cells_in_the_ending": 1, "outer_planes_before_relaxing": "Mg, Sb at 0.7 Å, Mg at 1.0 Å, Sb at 1.4 Å", "on_the_relaxed_bare_face": "each element's outermost atom lies at a depth of 0.0 Å for Mg and 0.3 Å for Sb", "note": "The lattice lengths are the unstrained crystal's, and the bare levels the strained film's.", "hse06_gap_eV": 0.47, "r2scan_rvv10_gap_without_spin_orbit_coupling_eV": 0.54, "spin_orbit_coupling_included": true, "bare_ionisation_energy_eV": 3.85, "bare_electron_affinity_eV": 3.38}, "fit": "2 cells of Mg₃Sb₂(10-11) on 4 of CaMg₂Bi₂(0001), with [1-210] along [11-20], in 77.6 Å² and 130 atoms; the film is strained by +3.8% and −0.2% in the plane and −2.1% along its normal", "values": {"valence_offset_eV": -0.47, "conduction_offset_eV": -0.51, "work_of_separation_J_per_m2": 0.95, "shortest_distance_across_A": 2.85, "interface_dipole_eV": 0.15, "alignment": "a broken gap (type III), with the lower conduction edge in Mg₃Sb₂ and the higher valence edge in CaMg₂Bi₂"}, "standard_errors": {}, "definitions": {"valence_offset_eV": "The film's valence edge less the substrate's.", "conduction_offset_eV": "The film's conduction edge less the substrate's.", "work_of_separation_J_per_m2": "The energy to part the interface into two relaxed slabs, with the film still strained.", "shortest_distance_across_A": "The shortest distance between an atom of the substrate and one of the film.", "interface_dipole_eV": "How far joining raises the film's levels against the substrate's, from where a common vacuum level puts them."}, "search": ["the learned potential PET-MAD, with D3's dispersion, relaxed 32 placings, and has a work of separation of 0.99 J/m² for this one", "CaMg₂Bi₂ ends, before relaxing and in one cell of its face, in Mg, Bi at 1.0 Å, Ca at 2.8 Å", "Mg₃Sb₂ ends, before relaxing and in one cell of its face, in Mg, Sb at 0.7 Å, Mg at 1.0 Å, Sb at 1.4 Å"], "other_endings": [], "bonding": "shortest distance across 2.85 Å (Sb–Mg, the film's atom first); contacts within 1.17 times their covalent radii and 0.7 Å of both atoms' shortest: Sb–Mg 5.2 per nm² at 2.85–2.92 Å, Mg–Bi 5.2 per nm² at 2.97–3.04 Å, Mg–Mg 2.6 per nm² at 3.28 Å", "structure": {"cell_A": [[4.734, 0.0, 0.0], [0.0, 16.399, 0.0], [0.0, 0.0, 60.48]], "symbols": "Mg Bi Ca Bi Mg Mg Bi Ca Bi Mg Mg Bi Ca Bi Mg Mg Bi Ca Bi Mg Mg Bi Ca Bi Mg Mg Bi Ca Bi Mg Mg Bi Ca Bi Mg Mg Bi Ca Bi Mg Mg Bi Ca Bi Mg Mg Bi Ca Bi Mg Mg Bi Ca Bi Mg Mg Bi Ca Bi Mg Mg Sb Mg Sb Mg Mg Sb Mg Sb Mg Mg Sb Mg Sb Mg Mg Sb Mg Sb Mg Mg Sb Mg Sb Mg Mg Sb Mg Sb Mg Mg Sb Mg Sb Mg Mg Sb Mg Sb Mg Mg Sb Mg Sb Mg Mg Sb Mg Sb Mg Mg Sb Mg Sb Mg Mg Sb Mg Sb Mg Mg Sb Mg Sb Mg Mg Sb Mg Sb Mg", "substrate_atoms": 60, "positions_from_the_learned_potential_A": [[2.37, 1.37, 7.82], [0.0, 2.74, 8.44], [0.0, 0.0, 10.41], [2.37, 1.37, 12.27], [0.0, 2.73, 13.26], [2.37, 1.37, 15.23], [0.0, 2.73, 16.23], [0.0, 0.0, 18.07], [2.37, 1.37, 19.92], [0.0, 2.73, 20.92], [2.37, 1.37, 22.88], [0.02, 2.73, 23.87], [0.02, 0.03, 25.74], [2.51, 1.39, 27.71], [0.18, 2.78, 28.66], [4.73, 5.47, 7.82], [2.37, 6.84, 8.44], [2.37, 4.1, 10.41], [4.73, 5.47, 12.27], [2.37, 6.83, 13.26], [4.73, 5.47, 15.23], [2.37, 6.83, 16.23], [2.37, 4.1, 18.07], [4.73, 5.47, 19.92], [2.37, 6.83, 20.92], [4.73, 5.47, 22.88], [2.36, 6.84, 23.89], [2.45, 4.07, 25.72], [0.14, 5.46, 27.5], [2.53, 6.82, 28.48], [2.37, 9.57, 7.82], [0.0, 10.94, 8.44], [0.0, 8.2, 10.41], [2.37, 9.57, 12.27], [0.0, 10.93, 13.26], [2.37, 9.57, 15.23], [0.0, 10.93, 16.23], [0.0, 8.2, 18.07], [2.37, 9.57, 19.92], [0.0, 10.93, 20.92], [2.37, 9.57, 22.88], [4.71, 10.93, 23.88], [4.71, 8.23, 25.75], [2.21, 9.6, 27.72], [4.54, 10.99, 28.66], [4.73, 13.67, 7.82], [2.37, 15.04, 8.44], [2.37, 12.3, 10.41], [0.0, 13.67, 12.27], [2.37, 15.03, 13.26], [0.0, 13.67, 15.23], [2.37, 15.03, 16.23], [2.37, 12.3, 18.07], [0.0, 13.67, 19.92], [2.37, 15.03, 20.92], [0.0, 13.67, 22.88], [2.37, 15.04, 23.89], [2.28, 12.26, 25.72], [4.58, 13.66, 27.5], [2.19, 15.02, 28.48], [1.18, 7.4, 52.66], [3.55, 5.92, 52.4], [1.19, 3.84, 51.7], [3.55, 1.86, 51.69], [3.55, 8.6, 50.94], [3.55, 5.61, 49.56], [1.18, 4.13, 48.89], [3.56, 1.98, 48.63], [3.54, 8.18, 48.16], [1.18, 6.69, 47.56], [1.18, 3.7, 46.13], [3.55, 2.21, 45.53], [3.55, 8.35, 45.15], [1.18, 6.28, 44.77], [3.55, 4.8, 44.17], [3.54, 1.8, 42.74], [3.55, 8.52, 42.14], [1.18, 6.45, 41.76], [3.54, 4.39, 41.37], [1.18, 2.9, 40.78], [3.54, 8.11, 39.35], [1.18, 6.62, 38.75], [3.55, 4.56, 38.37], [1.18, 2.49, 37.98], [3.55, 1.01, 37.38], [1.18, 6.22, 35.96], [3.52, 4.75, 35.27], [0.86, 2.53, 35.1], [1.28, 8.82, 34.62], [3.65, 7.36, 33.89], [2.74, 4.21, 32.6], [0.32, 2.82, 31.57], [2.07, 9.48, 30.75], [2.61, 6.78, 31.32], [0.24, 5.5, 30.46], [3.55, 15.6, 52.66], [1.18, 14.12, 52.4], [3.56, 12.04, 51.7], [1.18, 10.06, 51.69], [1.18, 0.4, 50.94], [1.18, 13.81, 49.56], [3.55, 12.33, 48.89], [1.19, 10.18, 48.63], [1.18, 16.38, 48.16], [3.55, 14.89, 47.56], [3.54, 11.9, 46.13], [1.18, 10.41, 45.53], [1.18, 0.15, 45.15], [3.54, 14.48, 44.77], [1.18, 13.0, 44.17], [1.18, 10.0, 42.74], [1.18, 0.32, 42.14], [3.55, 14.65, 41.76], [1.18, 12.59, 41.37], [3.55, 11.1, 40.78], [1.18, 16.31, 39.35], [3.55, 14.82, 38.75], [1.18, 12.76, 38.37], [3.54, 10.69, 37.98], [1.18, 9.21, 37.38], [3.54, 14.41, 35.96], [1.2, 12.96, 35.28], [3.87, 10.73, 35.1], [3.44, 0.62, 34.62], [1.08, 15.56, 33.89], [1.98, 12.41, 32.61], [4.39, 11.03, 31.58], [2.65, 1.29, 30.73], [2.12, 14.98, 31.32], [4.49, 13.7, 30.47]], "relaxed_positions_A": [[2.37, 1.37, 7.82], [0.0, 2.74, 8.44], [0.0, 0.0, 10.41], [2.37, 1.37, 12.27], [0.0, 2.73, 13.26], [2.37, 1.37, 15.23], [0.0, 2.73, 16.23], [0.0, 0.0, 18.07], [2.37, 1.37, 19.92], [0.0, 2.73, 20.92], [2.37, 1.37, 22.88], [0.02, 2.73, 23.88], [0.02, 0.03, 25.74], [2.51, 1.4, 27.69], [0.18, 2.78, 28.64], [4.73, 5.47, 7.82], [2.37, 6.84, 8.44], [2.37, 4.1, 10.41], [4.73, 5.47, 12.27], [2.37, 6.83, 13.26], [4.73, 5.47, 15.23], [2.37, 6.83, 16.23], [2.37, 4.1, 18.07], [4.73, 5.47, 19.92], [2.37, 6.83, 20.92], [4.73, 5.47, 22.88], [2.36, 6.84, 23.89], [2.45, 4.07, 25.72], [0.14, 5.46, 27.49], [2.53, 6.83, 28.47], [2.37, 9.57, 7.82], [0.0, 10.94, 8.44], [0.0, 8.2, 10.41], [2.37, 9.57, 12.27], [0.0, 10.93, 13.26], [2.37, 9.57, 15.23], [0.0, 10.93, 16.23], [0.0, 8.2, 18.07], [2.37, 9.57, 19.92], [0.0, 10.93, 20.92], [2.37, 9.57, 22.88], [4.71, 10.93, 23.88], [4.71, 8.23, 25.74], [2.21, 9.6, 27.69], [4.55, 10.98, 28.64], [4.73, 13.67, 7.82], [2.37, 15.04, 8.44], [2.37, 12.3, 10.41], [0.0, 13.67, 12.27], [2.37, 15.03, 13.26], [0.0, 13.67, 15.23], [2.37, 15.03, 16.23], [2.37, 12.3, 18.07], [0.0, 13.67, 19.92], [2.37, 15.03, 20.92], [0.0, 13.67, 22.88], [2.37, 15.04, 23.89], [2.28, 12.27, 25.72], [4.59, 13.66, 27.49], [2.2, 15.03, 28.47], [1.18, 7.37, 52.73], [3.55, 5.89, 52.47], [1.19, 3.81, 51.78], [3.55, 1.83, 51.76], [3.55, 8.58, 51.01], [3.55, 5.59, 49.64], [1.18, 4.1, 48.96], [3.56, 1.96, 48.71], [3.54, 8.15, 48.23], [1.18, 6.66, 47.63], [1.18, 3.67, 46.21], [3.55, 2.19, 45.61], [3.55, 8.32, 45.22], [1.18, 6.25, 44.84], [3.55, 4.77, 44.24], [3.55, 1.78, 42.82], [3.55, 8.49, 42.22], [1.18, 6.43, 41.83], [3.54, 4.36, 41.45], [1.18, 2.88, 40.85], [3.55, 8.08, 39.42], [1.18, 6.6, 38.83], [3.55, 4.53, 38.44], [1.18, 2.47, 38.06], [3.55, 0.98, 37.46], [1.18, 6.19, 36.03], [3.52, 4.74, 35.28], [0.9, 2.52, 35.16], [1.25, 8.79, 34.69], [3.62, 7.36, 33.92], [2.72, 4.21, 32.6], [0.3, 2.83, 31.55], [2.09, 9.5, 30.73], [2.6, 6.78, 31.32], [0.24, 5.51, 30.45], [3.55, 15.57, 52.73], [1.18, 14.09, 52.47], [3.56, 12.01, 51.78], [1.18, 10.03, 51.76], [1.19, 0.38, 51.01], [1.18, 13.79, 49.64], [3.55, 12.3, 48.96], [1.19, 10.16, 48.71], [1.18, 16.35, 48.23], [3.55, 14.86, 47.63], [3.55, 11.87, 46.21], [1.18, 10.38, 45.61], [1.18, 0.12, 45.22], [3.54, 14.45, 44.84], [1.18, 12.97, 44.24], [1.18, 9.98, 42.82], [1.18, 0.29, 42.22], [3.55, 14.63, 41.83], [1.18, 12.56, 41.45], [3.55, 11.08, 40.85], [1.18, 16.28, 39.42], [3.55, 14.8, 38.83], [1.18, 12.73, 38.44], [3.54, 10.67, 38.06], [1.18, 9.18, 37.46], [3.55, 14.39, 36.03], [1.21, 12.94, 35.28], [3.82, 10.72, 35.16], [3.48, 0.59, 34.69], [1.11, 15.56, 33.92], [2.01, 12.42, 32.6], [4.42, 11.03, 31.55], [2.63, 1.3, 30.73], [2.12, 14.98, 31.32], [4.49, 13.71, 30.45]], "largest_force_eV_per_A": 0.03}, "notes_on_the_results": {"warnings": ["The gap is broken only by edges that were corrected afterwards, with no charge allowed to follow.", "The joined cell has rearranged, moving an atom of Mg in Mg₃Sb₂ by 1.4 Å, and another search could end elsewhere.", "The comparison with measurements had no search of the whole zone, and took every spin–orbit shift from r²SCAN, so it doesn't test how the edges of CaMg₂Bi₂ and Mg₃Sb₂ are found here."]}, "run_times": ["structure search with the learned potential PET-MAD and D3 (130 atoms): 155 s on 16 vCPUs (Intel Xeon).", "r²SCAN+rVV10 potentials and edges of a bulk crystal in our DFT code, 2 runs (5 atoms): 5 to 9 s each on 16 vCPUs (AMD EPYC).", "HSE06 band edges of a bulk crystal in our DFT code, 2 runs (5 atoms): 8 to 15 s each on 16 vCPUs (AMD EPYC).", "r²SCAN+rVV10 relaxation of a slab in our DFT code, 3 runs (60 to 130 atoms): 61 to 634 s each on 16 vCPUs (Intel Xeon).", "r²SCAN+rVV10 single point of a slab in our DFT code, 3 runs (60 to 130 atoms): 98 to 451 s each on 16 vCPUs (Intel Xeon).", "HSE06 band edges of CaMg₂Bi₂, at listed points and over the zone, in our DFT code (5 atoms): 13 s on 16 vCPUs (AMD EPYC).", "HSE06 band edges of CaMg₂Bi₂ over the zone, without and with spin–orbit coupling, each started from r²SCAN, in our DFT code (5 atoms): 109 s on 16 vCPUs (Intel Xeon).", "HSE06 band edges of Mg₃Sb₂, at listed points and over the zone, in our DFT code (5 atoms): 10 s on 16 vCPUs (AMD EPYC).", "HSE06 band edges of Mg₃Sb₂ over the zone, without and with spin–orbit coupling, each started from r²SCAN, in our DFT code (5 atoms): 53 s on 16 vCPUs (Intel Xeon)."]}